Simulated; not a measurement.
{"property": "how strain changes a point defect's energies", "host": "zinc-blende GaAs", "formula": "GaAs", "defect": "As on a site of Ga paired with Cu on a site of Ga", "symbol": "As_Ga–Cu_Ga", "method": "Plane-wave PAW DFT, in a supercell of 256 sites with one k-point away from Γ, Gaussian smearing of 0.01 eV and no symmetry, at 0 K and without vibrations, dispersion or spin–orbit coupling. Each charge starts from its own lowest site, structure and spin, which a search of many sites, rebonded shapes and random moves had found in r²SCAN and HSE06, without strain and with an older build. HSE06 relaxed the atoms to 0.005 eV/Å without strain, and to 0.01 at each strain of the series. DD-r²SCAN and r²SCAN each moved the atoms again, without strain. Each method has its own lattice and elastic constants, and its cutoff's middle is 390 eV in HSE06, 450 eV in DD-r²SCAN and 450 eV in r²SCAN. DD-r²SCAN is a dielectric-dependent global hybrid on r²SCAN, whose 8.6% of exact exchange is the inverse of r²SCAN's optical permittivity. G₀W₀ gives only the slope of the host's gap, on r²SCAN's orbitals and lattice and among 6×6×6 k-points, and warned that its gap or screening isn't converged. Each relaxed cell was searched for lower electronic states, with an open shell's net spin held. A strained one starts from the unstrained structure and magnetic order, so another form may come lower under strain. Dipoles come from the stress less the perfect supercell's, averaged over the defect's own symmetry. Charged formation energies have Kumagai and Oba's correction, with r²SCAN's static permittivity and its slope in the strain. Their dipoles take the band edge's own slope, in place of the program's estimated offset.", "known_error": "Against measurements, and as a share of their mean size, HSE06 missed the volumes of 12 dopants in Si, Ge, GaAs and diamond by 20% on average, the pressure shifts of 16 levels in Si, Ge, GaAs and InP by 19%, and the traceless dipoles of 6 defects in Si and diamond by 26%, with every clear sign right. Most of those levels' shifts are largely the band's own. No other host was checked, and so no oxide or nitride.", "definitions": "Strain and stress are positive in tension. The conventional cell's a lies along x and its b in the plane of x and y, and tensors are listed as xx, yy, zz, yz, xz and xy. The elastic dipole is minus the formation energy's slope in the strain, with the atoms' chemical potentials fixed. The relaxation volume is that energy's slope in the pressure, where 1 Å³ is 6.24 meV/GPa. It's the crystal's change of volume at a fixed number of sites. An atom's listed neighbours are only its nearest, and may leave out bonds that are over about a tenth longer. A charged defect's values depend on where its electrons go, and have the Fermi level tied to the valence band's top unless they name the conduction band. Where a strain splits either edge, dipoles and slopes take its mean, while the series takes the highest valence state and the lowest conduction one. Under biaxial strain the crystal is a film on the named plane with a free face, and under uniaxial stress a bar along the named direction with free sides, both by linear elasticity. Slopes are for the printed orientation under each equivalent plane or direction. The series takes at each sign the one that lowers the energy most, as if the defect could turn. Each charge is oriented and turned by itself, so the difference of two charges' printed slopes needn't be a level's.", "notes": [], "host_crystal": {"space_group": "F-43m", "a_b_c_Å": {"HSE06": [5.684, 5.684, 5.684], "DD-r²SCAN": [5.658, 5.658, 5.658], "r²SCAN": [5.668, 5.668, 5.668]}, "volume_per_atom_Å3": {"HSE06": 22.95, "DD-r²SCAN": 22.64, "r²SCAN": 22.76}, "bulk_modulus_GPa": {"HSE06": 72, "DD-r²SCAN": 75, "r²SCAN": 72}, "elastic_constants_in_HSE06_GPa": {"C11": 117, "C12": 50, "C44": 60}, "band_gap_eV": {"HSE06": 1.28, "DD-r²SCAN": 1.4, "r²SCAN": 0.96}, "gap_under_pressure_meV_per_GPa": {"HSE06": 117.0, "DD-r²SCAN": 113.9, "r²SCAN": 110.7, "G₀W₀": 123.9}, "dipole_to_add_per_unit_charge_for_the_conduction_band_in_HSE06_eV": [8.4, 8.4, 8.4, 0.0, 0.0, 0.0]}, "states": [{"charge": 1, "net_spin_μB": 1, "structure_in_HSE06": {"point_group_within_0.04_Å": "m", "in_words": "One Cu has 4 As at 2.38 to 2.39 Å, and lies on a site of Ga, which in the perfect crystal has 4 neighbours at a mean 2.46 Å. One As has 4 As at 2.47 to 2.48 Å, and lies on a site of Ga, which in the perfect crystal has 4 neighbours at a mean 2.46 Å. The largest moments, in μB, are 0.19 on Cu, 0.15 on As and 0.14 on As.", "nearest_atoms_Å": ["As 1.42 -0.02 1.42", "Cu -1.42 0.02 -1.42", "As -0.05 -1.36 -0.05", "As -2.78 -1.37 -2.78", "As -2.79 1.45 -0.08", "As -0.08 1.45 -2.79", "As 2.87 -1.41 2.87", "As 2.83 1.44 0.00", "As 0.00 1.44 2.83"]}, "Bader_charges_and_volumes_in_HSE06": "Cu +0.22 e and 16.0 Å³; As +0.04 e and 23.2 Å³; the perfect host's As -0.82 e and 29.4 Å³; the perfect host's Ga +0.82 e and 16.5 Å³", "elastic_dipole_eV": {"HSE06": [-1.3, 1.3, -1.3, 0.1, 3.3, 0.1], "DD-r²SCAN": [-1.3, 1.3, -1.3, 0.0, 3.3, 0.0], "r²SCAN": [-1.1, 1.3, -1.1, 0.0, 3.3, 0.0]}, "relaxation_volume_Å3": {"HSE06": -0.9, "DD-r²SCAN": -0.9, "r²SCAN": -0.7}, "relaxation_volume_with_the_Fermi_level_at_the_conduction_band_Å3": {"HSE06": 17.8, "DD-r²SCAN": 17.3, "r²SCAN": 17.0}, "slopes_of_the_formation_energy": {"meV_per_%_of_biaxial_strain": {"(0 0 1), (1 0 0)": {"HSE06": -11, "DD-r²SCAN": -11, "r²SCAN": -11}, "(0 1 0)": {"HSE06": 37, "DD-r²SCAN": 36, "r²SCAN": 34}}, "meV_per_%_of_strain_under_uniaxial_stress": {"[1 1 0], [0 1 1]": {"HSE06": -6, "DD-r²SCAN": -6, "r²SCAN": -5}, "[1 -1 0], [0 1 -1]": {"HSE06": -5, "DD-r²SCAN": -5, "r²SCAN": -6}, "[1 0 -1]": {"HSE06": 52, "DD-r²SCAN": 52, "r²SCAN": 50}, "[1 0 1]": {"HSE06": -16, "DD-r²SCAN": -16, "r²SCAN": -16}}}}, {"charge": 0, "net_spin_μB": 0, "structure_in_HSE06": {"point_group_within_0.04_Å": "m", "in_words": "One Cu has 4 As at 2.36 to 2.38 Å, and lies on a site of Ga, which in the perfect crystal has 4 neighbours at a mean 2.46 Å. One As has 4 As at 2.48 Å, and lies on a site of Ga, which in the perfect crystal has 4 neighbours at a mean 2.46 Å.", "nearest_atoms_Å": ["As 1.41 -0.04 1.41", "Cu -1.41 0.04 -1.41", "As -0.07 -1.36 -0.07", "As -2.82 1.38 -0.05", "As -0.06 1.38 -2.82", "As -2.77 -1.37 -2.77", "As 2.83 1.44 0.00", "As 2.87 -1.42 2.87", "As 0.00 1.44 2.83"]}, "Bader_charges_and_volumes_in_HSE06": "Cu +0.18 e and 15.9 Å³; As +0.04 e and 23.2 Å³", "elastic_dipole_eV": {"HSE06": [-0.8, -0.8, -0.8, 0.1, 0.0, 0.1], "DD-r²SCAN": [-0.8, -0.7, -0.8, 0.0, 0.0, 0.0], "r²SCAN": [-0.7, -0.6, -0.7, -0.1, 0.0, -0.1]}, "relaxation_volume_Å3": {"HSE06": -1.8, "DD-r²SCAN": -1.7, "r²SCAN": -1.5}, "slopes_of_the_formation_energy": {"meV_per_%_of_biaxial_strain": {"(0 0 1), (0 1 0), (1 0 0)": {"HSE06": 9, "DD-r²SCAN": 9, "r²SCAN": 8}}, "meV_per_%_of_strain_under_uniaxial_stress": {"[1 1 0], [1 0 -1], [0 1 1], [1 0 1]": {"HSE06": 4, "DD-r²SCAN": 4, "r²SCAN": 4}, "[1 -1 0], [0 1 -1]": {"HSE06": 5, "DD-r²SCAN": 4, "r²SCAN": 3}}}}, {"charge": -1, "net_spin_μB": 1, "structure_in_HSE06": {"point_group_within_0.04_Å": "m", "in_words": "One Cu has 4 As at 2.37 to 2.38 Å, and lies on a site of Ga, which in the perfect crystal has 4 neighbours at a mean 2.46 Å. One As has 4 As at 2.50 to 2.56 Å, and lies on a site of Ga, which in the perfect crystal has 4 neighbours at a mean 2.46 Å. The largest moments, in μB, are 0.15 on As, 0.15 on As, 0.14 on As and 0.10 on As.", "nearest_atoms_Å": ["As 1.42 -0.03 1.42", "Cu -1.42 0.03 -1.42", "As -0.07 -1.38 -0.07", "As -2.81 1.38 -0.05", "As -0.05 1.38 -2.81", "As -2.78 -1.37 -2.78", "As 2.86 1.46 -0.08", "As 2.90 -1.49 2.90", "As -0.08 1.47 2.86"]}, "Bader_charges_and_volumes_in_HSE06": "Cu +0.18 e and 16.0 Å³; As +0.14 e and 23.6 Å³", "elastic_dipole_eV": {"HSE06": [0.9, 0.9, 0.9, -0.7, -0.9, -0.7], "DD-r²SCAN": [1.0, 0.9, 1.0, -0.8, -0.9, -0.8], "r²SCAN": [0.9, 0.9, 0.9, -0.7, -0.7, -0.7]}, "relaxation_volume_Å3": {"HSE06": 2.0, "DD-r²SCAN": 2.0, "r²SCAN": 2.0}, "relaxation_volume_with_the_Fermi_level_at_the_conduction_band_Å3": {"HSE06": -16.8, "DD-r²SCAN": -16.2, "r²SCAN": -15.8}, "slopes_of_the_formation_energy": {"meV_per_%_of_biaxial_strain": {"(0 0 1), (0 1 0), (1 0 0)": {"HSE06": -10, "DD-r²SCAN": -11, "r²SCAN": -10}}, "meV_per_%_of_strain_under_uniaxial_stress": {"[1 1 0], [0 1 1]": {"HSE06": 3, "DD-r²SCAN": 3, "r²SCAN": 2}, "[1 -1 0], [0 1 -1]": {"HSE06": -13, "DD-r²SCAN": -13, "r²SCAN": -12}, "[1 0 -1]": {"HSE06": -14, "DD-r²SCAN": -15, "r²SCAN": -13}, "[1 0 1]": {"HSE06": 4, "DD-r²SCAN": 3, "r²SCAN": 3}}}}], "levels": [{"transition": "(+1/0)", "notes": ["In r²SCAN it lies outside the gap."], "above_the_valence_band_eV": {"HSE06": 0.05, "DD-r²SCAN": 0.11, "r²SCAN": -0.01}, "growth_of_its_distance_from_the_valence_band_meV_per_GPa": {"HSE06": -5, "DD-r²SCAN": -5, "r²SCAN": -5}, "growth_of_its_distance_from_the_conduction_band_meV_per_GPa": {"HSE06": 122, "DD-r²SCAN": 119, "r²SCAN": 115}}, {"transition": "(0/-1)", "above_the_valence_band_eV": {"HSE06": 1.01, "DD-r²SCAN": 0.96, "r²SCAN": 0.74}, "growth_of_its_distance_from_the_valence_band_meV_per_GPa": {"HSE06": 23, "DD-r²SCAN": 23, "r²SCAN": 22}, "growth_of_its_distance_from_the_conduction_band_meV_per_GPa": {"HSE06": 94, "DD-r²SCAN": 91, "r²SCAN": 89}}], "agreement_of_the_methods": "Each of the defect's volumes and slopes has 3 methods. Of the 17 that aren't close to zero, they agree on every sign, and their range is a median 7% of the largest size. They agree on the order of the charges' volumes.", "series_in_HSE06": {"hydrostatic_pressure": {"volume_change_%": [-1.5, 0.0, 1.5], "pressure_GPa": [1.12, 0.0, -1.04], "band_gap_eV": [1.413, 1.285, 1.158], "charge_+1": {"change_in_formation_energy_meV": [-8, 0, 6], "the_same_at_the_conduction_band_meV": [120, 0, -120], "mean_distance_from_Cu_to_its_4_nearest_As_Å": [2.37, 2.384, 2.398], "mean_distance_from_As_to_its_4_nearest_As_Å": [2.467, 2.478, 2.49]}, "charge_0": {"change_in_formation_energy_meV": [-13, 0, 11], "mean_distance_from_Cu_to_its_4_nearest_As_Å": [2.357, 2.37, 2.383], "mean_distance_from_As_to_its_4_nearest_As_Å": [2.47, 2.481, 2.493]}, "charge_-1": {"change_in_formation_energy_meV": [13, 0, -15], "mean_distance_from_Cu_to_its_4_nearest_As_Å": [2.359, 2.373, 2.386], "mean_distance_from_As_to_its_4_nearest_As_Å": [2.532, 2.544, 2.556]}, "(+1/0)_above_the_valence_band_eV": [0.05, 0.055, 0.059], "(0/-1)_above_the_valence_band_eV": [1.035, 1.009, 0.983]}, "biaxial_strain_on_(0 0 1)_unless_another_is_named": {"strain_%": [-2.0, -1.0, 0.0, 1.0, 2.0], "stress_GPa": [-2.67, -1.29, 0.0, 1.2, 2.32], "volume_change_per_unit_strain": 1.15, "band_gap_eV": [1.392, 1.342, 1.285, 1.114, 0.947], "rise_of_the_valence_top_beyond_its_mean_slope_meV": [82, 39, 0, 72, 141], "what_spin–orbit_coupling_would_add_to_that_rise_meV": [1, 1, 0, -29, -48], "charge_+1": {"plane": ["(0 1 0)", "(0 1 0)", null, "(0 0 1)", "(0 0 1)"], "change_in_formation_energy_meV": [-15, -4, 0, 49, 78], "the_same_at_the_conduction_band_meV": [92, 53, 0, -122, -260], "mean_distance_from_Cu_to_its_4_nearest_As_Å": [2.361, 2.372, 2.384, 2.394, 2.405], "mean_distance_from_As_to_its_4_nearest_As_Å": [2.463, 2.471, 2.478, 2.488, 2.497]}, "charge_0": {"change_in_formation_energy_meV": [-32, -12, 0, 6, 5], "mean_distance_from_Cu_to_its_4_nearest_As_Å": [2.351, 2.36, 2.37, 2.38, 2.39], "mean_distance_from_As_to_its_4_nearest_As_Å": [2.463, 2.472, 2.481, 2.491, 2.501]}, "charge_-1": {"change_in_formation_energy_meV": [-82, -33, 0, -87, -179], "mean_distance_from_Cu_to_its_4_nearest_As_Å": [2.354, 2.363, 2.373, 2.383, 2.394], "mean_distance_from_As_to_its_4_nearest_As_Å": [2.524, 2.534, 2.544, 2.554, 2.563]}, "(+1/0)_above_the_valence_band_eV": [0.038, 0.046, 0.055, 0.012, -0.018], "notes": ["At +2%, (+1/0) lies in the valence band, so the charge +1 isn't stable in the gap there, though the supercell holds it."], "(0/-1)_above_the_valence_band_eV": [0.958, 0.988, 1.009, 0.917, 0.825]}, "uniaxial_stress_along_[1 1 0]_unless_another_is_named": {"strain_%": [-1.0, 0.0, 1.0], "stress_GPa": [-1.25, 0.0, 1.19], "volume_change_per_unit_strain": 0.56, "band_gap_eV": [1.27, 1.285, 1.2], "rise_of_the_valence_top_beyond_its_mean_slope_meV": [59, 0, 34], "what_spin–orbit_coupling_would_add_to_that_rise_meV": [-24, 0, -7], "charge_+1": {"direction": ["[1 0 -1]", null, "[1 0 1]"], "change_in_formation_energy_meV": [3, 0, 18], "the_same_at_the_conduction_band_meV": [-12, 0, -67], "mean_distance_from_Cu_to_its_4_nearest_As_Å": [2.378, 2.384, 2.39], "mean_distance_from_As_to_its_4_nearest_As_Å": [2.475, 2.478, 2.482]}, "charge_0": {"direction": ["[1 -1 0]", null, "[1 1 0]"], "change_in_formation_energy_meV": [-7, 0, 2], "mean_distance_from_Cu_to_its_4_nearest_As_Å": [2.365, 2.37, 2.374], "mean_distance_from_As_to_its_4_nearest_As_Å": [2.477, 2.481, 2.486]}, "charge_-1": {"direction": ["[1 0 1]", null, "[1 0 -1]"], "change_in_formation_energy_meV": [-67, 0, -55], "mean_distance_from_Cu_to_its_4_nearest_As_Å": [2.369, 2.373, 2.379], "mean_distance_from_As_to_its_4_nearest_As_Å": [2.539, 2.544, 2.547]}, "(+1/0)_above_the_valence_band_eV": [0.045, 0.055, 0.039], "(0/-1)_above_the_valence_band_eV": [0.949, 1.009, 0.952]}}, "run_times": ["HSE06 relaxation and search for lower states of the perfect supercell, in the DFT code (256 atoms): 90 s on one H200.", "HSE06 relaxation and search for lower states, in the DFT code, 3 runs (256 atoms): 130 to 206 s each on one H100.", "HSE06 relaxations and searches for lower states under strain of the perfect supercell, in the DFT code, 7 runs (256 atoms): 164 to 315 s each on one H200.", "HSE06 relaxations and searches for lower states under strain, in the DFT code, 3 runs (256 atoms): 785 to 1,073 s each on one H100.", "DD-r²SCAN relaxation and search for lower states of the perfect supercell, in the DFT code (256 atoms): 122 s on one H200.", "DD-r²SCAN relaxation and search for lower states, in the DFT code, 3 runs (256 atoms): 155 to 238 s each on one H100.", "r²SCAN relaxation and search for lower states of the perfect supercell, in the DFT code (256 atoms): 281 s on 32 vCPUs (AMD EPYC).", "r²SCAN relaxation and search for lower states, in the DFT code, 3 runs (256 atoms): 986 to 1,931 s each on 32 vCPUs (AMD EPYC, Intel Xeon)."]}